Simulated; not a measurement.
{"reaction": "TiH2I2 + H2 → TiH3I + HI", "what": "Hydrogenolysis in the gas: one H of H2 takes the place of I on Ti, and that leaves with the other.", "about": "One reaction of two uncharged molecules in the gas. The first is a precursor for atomic layer or chemical vapour deposition, a fragment of one or the product of its earlier exchanges, and the other a co-reactant, etchant, by-product or radical that it may meet. Such reactions run where doses overlap, and are only analogues of those on a surface. The reaction was listed by rule, so the same pair may react faster in another way, and its molecules may never have been made. Each is taken as a monomer, though some, such as BH3 and many of Al's, dimerise. Formulas show which atoms are joined, and no multiple bonds.", "method": {"program": "PySCF 2.15.1, in Gaussian basis sets with density fitting. Elements beyond Kr have scalar-relativistic core potentials, and lighter ones no relativity.", "search": "The learned potential OrbMol-v2 searched each molecule's shapes, conformers and spins. It sought the path from random guesses with the bonds half made, and by drawing the free molecules together, and followed each saddle down on both sides. Isomers of one complex are taken to interconvert freely.", "structures": "The lowest few forms of each molecule and the lowest path's saddles were relaxed in ωB97X-D3(BJ), in def2-TZVP with def2-SVP on C and H. So were that path's intermediates, and the reactants' complex and the deepest one where the potential binds them by over 34 kJ/mol, in one whole spin. That functional also gave the harmonic vibrations (by finite differences), the dipoles, the Mayer bond orders and the Hirshfeld charges, whose free atoms are spherical, spin-restricted Hartree–Fock ones.", "energies": "Single points on those structures in def2-TZVPD, with no counterpoise correction. ωB97M-V is the main method, and each molecule has the spin that is lowest in it. Open shells are unrestricted, and so is a singlet saddle, pair's complex or molecule with a partly filled d shell, where ωB97X-D3(BJ) finds that lower. Those states were tested for stability only in that functional, from which the others start. The d⁰ molecules of Cr, Ru and Os were tested too, unless a doubt says otherwise, but are taken as open shells only where all four functionals prefer that by 8 kJ/mol or more, since exact exchange favours it. Other singlet molecules are restricted and untested. r²SCAN has no exact exchange, and usually puts barriers too low. Spin–orbit coupling is left out, but for the levels of free O, OH and halogen atoms, which are from separate first-order PBE0 runs in our DFT code.", "CCSD(T)": "On restricted Hartree–Fock orbitals with a frozen core, in def2-TZVPP, plus MP2's change on going to def2-QZVPP. It isn't extrapolated to a complete basis. Transition metals' outer s and p shells, and the d shells of Ga to Br and In to I, are correlated in these valence bases with no counterpoise correction, which overbinds their saddles and complexes (by up to 26 kJ/mol, or 39%, in a few tests in MP2).", "thermal_terms": "Ideal gases at 1 bar, of rigid rotors with unscaled harmonic vibrations, each in one conformer. The entropy of modes under about 100 cm⁻¹ is damped by Grimme's formula. All the methods share these terms.", "rates": "Transition-state theory from the free reactants over each saddle, with Eckart's tunnelling. That is in series with their meeting, as hard spheres 5 Å across, and with the products' parting, by detailed balance with such a meeting (or for a single product, with its falling apart at kT/h). They're forward rates, in the limit of high pressure, with any complex in a steady state. An error of 10 kJ/mol changes one eightfold at 300 °C. The shared entropies' error can be tenfold too, and isn't in the spread."}, "known_errors": ["Against measurements on small molecules, ωB97M-V missed three of our five marks. Its reaction enthalpies are off by 7 kJ/mol on average (8%) in 27 cases with no transition metal, which passed, and by 20 (24%) in 14 with one, which missed. Its 16 rates of abstraction are off threefold on average, which passed. Its 12 other rates are off twentyfold, and their changes between like cases by 106%, which missed. The worst are its only two of transition metals: Ti(NMe2)4 with NH3 is ten million times too slow, for no known reason, and Fe(CO)4 with H2, which changes spin, 20,000 times too fast. Its 20 activation energies are off by 7 kJ/mol (42%), which missed. In that order CCSD(T), which lacks that Ti case, is off by 6%, 16%, elevenfold, eightfold and 21%. Four more cases have no calculated rate. Nearly all the rates are of silanes and germanes, and none is of Mo, W, Ru, Rh or Ir, nor of an exchange between centres, a silylation, an addition to an oxo or a transfer of O.", "In 47 random cases with a rate, most of them small, a separate search from other random starts gave one over ten times higher in 1 (2%), by 300,000 times, and over ten times lower in 2.", "DFT refines only the potential's lowest saddle for a stage, unless that fails. "], "molecules": {"TiH2I2": {"spin": "singlet", "reacting_bonds": ["Ti–I 2.50 Å, order 1.24"], "dipole_D": 0.07, "symmetry_number": 2}, "H2": {"spin": "singlet", "reacting_bonds": ["H–H 0.76 Å, order 1.00"], "dipole_D": 0.0, "symmetry_number": 2}, "TiH3I": {"spin": "singlet", "reacting_bonds": ["Ti–H 1.68 Å, order 0.97"], "dipole_D": 0.42, "symmetry_number": 3}, "HI": {"spin": "singlet", "reacting_bonds": ["H–I 1.61 Å, order 0.99"], "dipole_D": 0.51, "symmetry_number": 1}}, "reaction_enthalpy_at_298_K_kJ_mol": {"ωB97M-V": 172.7, "PW6B95-D3(BJ)": 188.9, "PBE0-D3(BJ)": 186.4, "r²SCAN-D4": 197.3, "CCSD(T)": 197.4, "range": "24.7 kJ/mol, 13% of their mean size", "signs": "agree"}, "of_which_zero_point_kJ_mol": -0.1, "reaction_entropy_at_298_K_J_mol_K": 22.1, "ωB97M-V_reaction_free_energy_at_1_bar_kJ_mol": {"100 °C": 164.2, "200 °C": 161.8, "300 °C": 159.5, "400 °C": 157.2}, "paths": [{"whole_spin": "singlet", "tries": 64, "path": "The lowest found. A lower one may exist.", "stages": [{"no_barrier": "On the potential the free products can fall together into the reactants' complex with no barrier. ωB97X-D3(BJ) single points at 18 places on that approach, from +0 to -234 kJ/mol over those molecules in their lowest spins, show none over 4 kJ/mol, though one between two of them wouldn't show, and that functional and basis tend to bind more than ωB97M-V does."}], "lowest_complexes_found": [{"what": "the products' complex", "enthalpy_over_the_free_reactants_at_298_K_kJ_mol": {"ωB97M-V": 142.3, "PW6B95-D3(BJ)": 151.1, "PBE0-D3(BJ)": 143.9, "r²SCAN-D4": 156.4, "range": "14.1 kJ/mol, 9% of their mean size", "signs": "agree"}, "entropy_at_298_K_J_mol_K": -102.2, "parting": ["Ti–I 2.79 Å, order 0.52", "H–H 3.31 Å, order 0.00"], "forming": ["Ti–H 1.68 Å, order 0.97", "H–I 1.62 Å, order 0.95"], "charge_on_the_first_reactants_atoms_e": 0.06}]}], "rates": {"no_saddle": "The methods enter only by the reaction's free energy, so their agreement says nothing of the rate's error.", "°C": [100, 200, 300, 400], "log10_rate_constant_cm3_per_molecule_and_s": {"ωB97M-V": [-32.6, -27.4, -24.0, -21.7], "PW6B95-D3(BJ)": [-34.8, -29.2, -25.5, -22.9], "PBE0-D3(BJ)": [-34.5, -28.9, -25.3, -22.7], "r²SCAN-D4": [-36.0, -30.1, -26.3, -23.6], "CCSD(T)": [-36.0, -30.1, -26.3, -23.6], "range": [3.4, 2.7, 2.3, 1.9]}, "ωB97M-V_log10_chance_per_collision": [-23.8, -18.6, -15.3, -13.0], "ωB97M-V_limited_at_300_°C_by": "the products' parting, so this is only a ceiling, and the need to line up can make the real rate far lower"}, "run_times": ["search over shapes, conformers and spins, with the learned potential OrbMol-v2, 4 runs (2 to 5 atoms): 7 to 18 s each on 4 vCPUs (AMD EPYC, Intel Xeon).", "ωB97X-D3(BJ) relaxations and vibrations, and single points in four functionals, in PySCF (5 atoms): 125 s on 8 vCPUs (AMD EPYC).", "ωB97X-D3(BJ) relaxations and vibrations, and single points in four functionals, in PySCF, 3 runs (2 to 5 atoms): 8 to 79 s each on 4 vCPUs (AMD EPYC).", "search for a reaction's path, with the learned potential OrbMol-v2 (7 atoms): 90 s on 16 vCPUs (Intel Xeon).", "ωB97X-D3(BJ) single points along a path, in PySCF (7 atoms): 90 s on 8 vCPUs (Intel Xeon).", "ωB97X-D3(BJ) relaxation of a complex, its vibrations, and single points in four functionals, in PySCF (7 atoms): 169 s on 8 vCPUs (AMD EPYC).", "CCSD(T) in a triple-zeta basis, and MP2 in that and a quadruple-zeta one, in PySCF (5 atoms): 280 s on 8 vCPUs (Intel Xeon).", "CCSD(T) in a triple-zeta basis, and MP2 in that and a quadruple-zeta one, in PySCF, 3 runs (2 to 5 atoms): 4 to 242 s each on 4 vCPUs (AMD EPYC)."]}